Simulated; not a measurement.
{"property": "how strain changes a point defect's energies", "host": "4H-SiC", "formula": "SiC", "defect": "C on a site of Si", "symbol": "C_Si", "method": "Plane-wave PAW DFT, in a supercell of 160 sites with one k-point away from Γ, Gaussian smearing of 0.01 eV and no symmetry, at 0 K and without vibrations, dispersion or spin–orbit coupling. Each charge starts from its own lowest site, structure and spin, which a search of many sites, rebonded shapes and random moves had found in r²SCAN and HSE06, without strain and with an older build. HSE06 relaxed the atoms to 0.005 eV/Å without strain, and to 0.01 at each strain of the series. DD-r²SCAN and r²SCAN each moved the atoms again, without strain. Each method has its own lattice and elastic constants, and its cutoff's middle is 390 eV in HSE06, 450 eV in DD-r²SCAN and 450 eV in r²SCAN. DD-r²SCAN is a dielectric-dependent global hybrid on r²SCAN, whose 15.1% of exact exchange is the inverse of r²SCAN's optical permittivity. G₀W₀ gives only the slope of the host's gap, on r²SCAN's orbitals and lattice and among 6×6×2 k-points. Each relaxed cell was searched for lower electronic states. A strained one starts from the unstrained structure and magnetic order, so another form may come lower under strain. Dipoles come from the stress less the perfect supercell's, averaged over the defect's own symmetry.", "known_error": "Against measurements, and as a share of their mean size, HSE06 missed the volumes of 12 dopants in Si, Ge, GaAs and diamond by 20% on average, the pressure shifts of 16 levels in Si, Ge, GaAs and InP by 19%, and the traceless dipoles of 6 defects in Si and diamond by 26%, with every clear sign right. Most of those levels' shifts are largely the band's own. No other host was checked, and so no oxide or nitride.", "definitions": "Strain and stress are positive in tension. The conventional cell's a lies along x and its b in the plane of x and y, and tensors are listed as xx, yy, zz, yz, xz and xy. The elastic dipole is minus the formation energy's slope in the strain, with the atoms' chemical potentials fixed. The relaxation volume is that energy's slope in the pressure, where 1 Å³ is 6.24 meV/GPa. It's the crystal's change of volume at a fixed number of sites. An atom's listed neighbours are only its nearest, and may leave out bonds that are over about a tenth longer. Under biaxial strain the crystal is a film on the named plane with a free face, and under uniaxial stress a bar along the named direction with free sides, both by linear elasticity. The values hold only for the printed form and its copies under the host's symmetry. Any form on an unlike site or along an unlike bond (basal instead of along c, or the reverse) wasn't strained, though it can lie close in energy and have slopes of the other sign.", "notes": [], "host_crystal": {"space_group": "P6_3mc", "a_b_c_Å": {"HSE06": [3.073, 3.073, 10.056], "DD-r²SCAN": [3.069, 3.069, 10.048], "r²SCAN": [3.078, 3.078, 10.077]}, "volume_per_atom_Å3": {"HSE06": 10.28, "DD-r²SCAN": 10.25, "r²SCAN": 10.33}, "bulk_modulus_GPa": {"HSE06": 233, "DD-r²SCAN": 235, "r²SCAN": 227}, "elastic_constants_in_HSE06_GPa": {"C11": 528, "C12": 115, "C13": 58, "C33": 577, "C44": 171, "C66": 207}, "band_gap_eV": {"HSE06": 3.15, "DD-r²SCAN": 3.51, "r²SCAN": 2.61}, "gap_under_pressure_meV_per_GPa": {"HSE06": 2.4, "DD-r²SCAN": 3.0, "r²SCAN": 2.2, "G₀W₀": 4.4}}, "states": [{"charge": 0, "net_spin_μB": 0, "structure_in_HSE06": {"point_group_within_0.1_Å": "3m", "in_words": "One C has 4 C at 1.66 Å, and lies on a site of Si, which in the perfect crystal has 4 neighbours at a mean 1.88 Å.", "nearest_atoms_Å": ["C 0.00 0.00 0.00", "C 0.00 -1.57 -0.56", "C 1.35 0.78 -0.56", "C -1.35 0.78 -0.56", "C 0.00 0.00 1.66"]}, "Bader_charges_and_volumes_in_HSE06": "C +0.10 e and 7.0 Å³; the perfect host's C -2.86 e and 16.3 Å³; the perfect host's Si +2.86 e and 4.3 Å³", "elastic_dipole_eV": {"HSE06": [-14.7, -14.7, -14.4, 0.0, 0.0, 0.0], "DD-r²SCAN": [-14.4, -14.4, -14.1, 0.0, 0.0, 0.0], "r²SCAN": [-13.9, -13.9, -13.6, 0.0, 0.0, 0.0]}, "relaxation_volume_Å3": {"HSE06": -10.1, "DD-r²SCAN": -9.8, "r²SCAN": -9.7}, "slopes_of_the_formation_energy": {"meV_per_%_of_biaxial_strain": {"(0 0 1)": {"HSE06": 265, "DD-r²SCAN": 262, "r²SCAN": 253}}, "meV_per_%_of_strain_under_uniaxial_stress": {"[1 0 0]": {"HSE06": 105, "DD-r²SCAN": 105, "r²SCAN": 101}}}}], "agreement_of_the_methods": "Each of the defect's volumes and slopes has 3 methods. Of the 3 that aren't close to zero, they agree on every sign, and their range is a median 3% of the largest size.", "series_in_HSE06": {"hydrostatic_pressure": {"volume_change_%": [-1.5, 0.0, 1.5], "pressure_GPa": [3.6, 0.0, -3.38], "band_gap_eV": [3.154, 3.146, 3.137], "charge_0": {"change_in_formation_energy_meV": [-223, 0, 215], "mean_distance_from_C_to_its_4_nearest_C_Å": [1.652, 1.662, 1.671]}}, "biaxial_strain_on_(0 0 1)": {"strain_%": [-2.0, -1.0, 0.0, 1.0, 2.0], "stress_GPa": [-13.71, -6.58, 0.0, 6.06, 11.62], "volume_change_per_unit_strain": 1.8, "band_gap_eV": [2.986, 3.073, 3.146, 3.145, 3.042], "charge_0": {"change_in_formation_energy_meV": [-561, -273, 0, 257, 498], "mean_distance_from_C_to_its_4_nearest_C_Å": [1.64, 1.65, 1.662, 1.673, 1.684]}}, "uniaxial_stress_along_[1 0 0]": {"strain_%": [-1.0, 0.0, 1.0], "stress_GPa": [-5.12, 0.0, 4.87], "volume_change_per_unit_strain": 0.71, "band_gap_eV": [3.04, 3.146, 3.068], "charge_0": {"change_in_formation_energy_meV": [-107, 0, 104], "mean_distance_from_C_to_its_4_nearest_C_Å": [1.657, 1.662, 1.666]}}}, "run_times": ["HSE06 relaxation and search for lower states of the perfect supercell, in the DFT code (160 atoms): 23 s on one H100.", "HSE06 relaxation and search for lower states, in the DFT code (160 atoms): 21 s on one H200.", "HSE06 relaxations and searches for lower states under strain of the perfect supercell, in the DFT code, 3 runs (160 atoms): 32 to 58 s each on one H200.", "HSE06 relaxations and searches for lower states under strain, in the DFT code (160 atoms): 113 s on one H200.", "DD-r²SCAN relaxation and search for lower states of the perfect supercell, in the DFT code (160 atoms): 25 s on one H200.", "DD-r²SCAN relaxation and search for lower states, in the DFT code (160 atoms): 40 s on one H200.", "r²SCAN relaxation and search for lower states of the perfect supercell, in the DFT code (160 atoms): 68 s on 8 vCPUs (AMD EPYC).", "r²SCAN relaxation and search for lower states, in the DFT code (160 atoms): 59 s on 8 vCPUs (AMD EPYC)."]}